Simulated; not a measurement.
{"formula": "AgS2O7", "space_group": "P-1", "property": "Bader charges", "method": {"name": "r²SCAN, with Bader's analysis of the density", "program": "our DFT code", "known_error": "In our tests on over 100 crystals, our DFT code's and VASP's mean charges of an element differed by 0.01 e in the median, and by about 0.3 e at most, in perchlorates, where our DFT code's match a calculation with all the electrons."}, "notes": ["Sites are numbered by element in the order of the structure's list, and are given only where an element's atoms differ by 0.05 e or more.", "A Bader charge is not an oxidation state: in a salt it's usually smaller, and in an alloy it also counts how the atoms share the space.", "Our own script averages the atoms' charges, and gives any maximum of the density on a bond between two like atoms of a non-metal or metalloid to those atoms.", "The remaining notes are on the crystal's structure and ground state.", "r²SCAN can choose the wrong magnetic order, or give one to a crystal that really has none."], "caution": "The crystal's structure or ground state is in some doubt; see the notes after the results.", "structure": {"cell": {"a": 5.218, "b": 6.884, "c": 8.715, "alpha": 90.74, "beta": 94.06, "gamma": 102.46}, "sites": [["Ag", "1a", 0, 0, 0], ["Ag", "1h", 0.5, 0.5, 0.5], ["S", "2i", 0.0433, 0.6344, 0.2548], ["S", "2i", 0.3224, 0.7462, 0.7933], ["O", "2i", 0.086, 0.2981, 0.6223], ["O", "2i", 0.1303, 0.8726, 0.8017], ["O", "2i", 0.1375, 0.779, 0.1398], ["O", "2i", 0.1796, 0.5267, 0.8507], ["O", "2i", 0.2483, 0.5256, 0.2978], ["O", "2i", 0.3626, 0.7233, 0.6301], ["O", "2i", 0.451, 0.2048, 0.1009]], "relaxed_in": "r²SCAN", "starting_structure": "a guess, made by putting other elements into another crystal's structure, and relaxing or resizing it with learned potentials"}, "values": {"mean_charges_e": {"Ag": 1.22, "S": 3.98, "O": -1.31}, "charges_of_unlike_sites_e": {"O1": -1.36, "O2": -1.28, "O3": -1.32, "O4": -1.27, "O5": -1.31, "O6": -1.3, "O7": -1.36}, "mean_basin_volumes_Å3": {"Ag": 16.2, "S": 3.8, "O": 16.1}}, "ground_state": {"method": "r²SCAN", "program": "our DFT code", "energy_above_hull_meV_per_atom": 0, "magnetic_order": "ferrimagnetic"}, "notes_on_the_results": {"notes": ["The basins leave out 10% of the cell, where the density is under 0.001 electrons per bohr³.", "The remaining notes are on the crystal's structure and ground state.", "Its opposed Ag moments are equal, as in an antiferromagnet, and it counts as ferrimagnetic only because no symmetry relates their sites.", "Without a U, the gap in r²SCAN of a compound with moments on an open d shell can be several times too narrow."]}, "run_times": {"this_property": ["Our DFT code, r²SCAN single point with Bader charges (20 atoms, 140 k-points, spin-polarised): 42 s on 16 vCPUs (AMD EPYC)."]}}